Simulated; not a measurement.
{"series": "Pairs of O on a site of N with a defect on a site of Ga in wurtzite GaN, at the charge +1", "what_changes": "the partner", "about": "These values are gathered from the members' own records, and the series may have further members that aren't given here. A pair of members is compared in the methods that have both. The methods disagree on it if two put it in opposite orders, each by more than any stated margin, and it's otherwise too close to tell if one is within that margin. Signs are counted likewise. A percentage is null where the mean size is within the margin. Agreement between methods doesn't show that they're right.", "quantities": [{"quantity": "the relaxation volume with the Fermi level tied to the conduction band's edge, in Å³", "methods_and_checks": ["Plane-wave PAW DFT, from supercells' stresses, with each method on its own lattice. Against measurements, and as a share of their mean size, HSE06 missed the volumes of 12 dopants in Si, Ge, GaAs and diamond by 20% on average, the pressure shifts of 16 levels in Si, Ge, GaAs and InP by 19%, and the traceless dipoles of 6 defects in Si and diamond by 26%, with every clear sign right. Most of those levels' shifts are largely the band's own. No other host was checked, and so no oxide or nitride."], "members": [{"member": "B on a site of Ga", "HSE06": -2.3, "DD-r²SCAN": -2.3, "r²SCAN": -2.5}, {"member": "Fe on a site of Ga", "HSE06": 7.7, "DD-r²SCAN": 7.6, "r²SCAN": 7.3}, {"member": "Li on a site of Ga", "HSE06": 9.5, "DD-r²SCAN": 9.3, "HSEsol": 8.6}, {"member": "Mn on a site of Ga", "HSE06": 8.1, "DD-r²SCAN": 8.0, "r²SCAN": 7.7}, {"member": "Sc on a site of Ga", "HSE06": 11.9, "DD-r²SCAN": 11.8, "r²SCAN": 11.7}], "agreement": {"margin": 0.7, "all methods": {"on_each_member's_sign": {"agree": 5, "disagree": 0}, "on_each_pair's_order": {"agree": 9, "disagree": 0, "too_close_to_tell": 1}}, "DD-r²SCAN against HSE06": {"on_each_member's_sign": {"agree": 5, "disagree": 0}, "on_each_pair's_order": {"agree": 9, "disagree": 0, "too_close_to_tell": 1}, "mean_difference": -0.1, "mean_absolute_difference_as_percent_of_the_mean_size": 1.3, "mean_absolute_difference_in_changes_between_members_as_percent_of_their_mean_size": 1.3}, "r²SCAN against HSE06": {"on_each_member's_sign": {"agree": 4, "disagree": 0}, "on_each_pair's_order": {"agree": 5, "disagree": 0, "too_close_to_tell": 1}, "mean_difference": -0.3, "mean_absolute_difference_as_percent_of_the_mean_size": 4.0, "mean_absolute_difference_in_changes_between_members_as_percent_of_their_mean_size": 1.9}}}]}